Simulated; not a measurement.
{"subject": "The ideal tensile strength of the Σ5 (210)[001] symmetric tilt boundary of NiAl (CsCl type), with Zr in place of Ni", "series": ["Tensile strength of the Σ5 (210)[001] symmetric tilt boundary of NiAl (CsCl type) with guests, at 2.7 atoms per nm²", "Tensile strength of grain boundaries of NiAl (CsCl type) with Zr in place of Ni"], "method": "Plane-wave PAW DFT in VASP 6.6.1 (our patched build, which its runs name), at 0 K, without vibrations or spin–orbit coupling. A periodic bicrystal is stretched along its boundaries' normal, with its width held at the bulk's and no shear strain, and its atoms are relaxed at each step. The strength is the highest normal stress on that path. r²SCAN, PBEsol and RPBE each have a path of their own, on their own lattice and with their own random shaking. The cell is too small for a crack or a dislocation to start locally, so this is an ideal strength, far above a real one. The cell has 88 sites, is 5.7 Å across at its narrowest, and has two equivalent boundaries about 14 Å apart. Their starting form was proposed by a search on potentials, relaxed by DFT in our DFT code, and scaled to VASP's lattice. Strains count from that clean cell's height. Each boundary has one Zr atom for every 0.37 nm², started at the site that was lowest for it in a wider cell, though another may be lower at this coverage. Whether so much would gather there isn't tested. A large guest's path starts compressed, and that of a small one on a site may start stretched. The clean boundary is pulled in the same cell, which may be wider than its smallest repeat, and so weaker. The steps are of 3% strain, until the stress has fallen by a fifth, or for three steps after its highest. A bicrystal goes on past such a fall while it has slid more than it has opened, and for up to six steps after its highest while its stress is rising again. Two more, of 1.5% and 0.75%, then start from the highest point so far, and from any earlier peak that it fell a fifth from. Each step's start is shaken by 0.02 Å, and relaxed without symmetry, by an optimiser of ours, to 0.008 eV/Å, or until its stress is 30% under the highest. So a stress that is marked as not fully relaxed shows only where we stopped, and might have fallen to nothing. No test for saddles follows, and the highest point usually lies slightly past an instability. The datasets are Al, Ni and Zr_sv, the cutoff is 450 eV, and the Gaussian smearing is 0.15 eV. The bicrystal's mesh is 6×5×1. Stresses are corrected for the basis's own (Pulay) stress, which was found from the bulk's energies, and is +0.1 GPa in r²SCAN. The k-points that are listed for the lattice's runs are counted before the crystal's symmetry reduced them. The paths have no spin. r²SCAN's highest point is also solved from a start with parallel moments on its transition metals, though a rough first run in PBEsol can remove weak ones.", "known_errors": "In our tests, other shaking and a finer k-mesh changed 15 strengths of six boundaries by a median 2%, but one by over 10% (Cu with Bi), and moved Cu's stresses before the peak by up to 9% of its strength, and Al's by about 5%. Merely rerunning an Ir boundary that rearranges changed its strength by up to 12%. Doubling the cell's narrow side lowered the strength of Mo's Σ5 (310) by 11%, and made the Σ3 (111) of Mo and W give way sooner too, but didn't change that of NiAl's Σ5 (310). A second code, our DFT code, with the unstretched cell's height and shear relaxed, gave seven r²SCAN strengths from 5% lower to 0.5% higher. ", "lab_check": "Guests' effects on this strength in compounds have no lab check.", "doubts": ["Some of these results are doubtful; see the notes after them."], "the_clean_boundary": {"strain_percent_and_stress_GPa": {"r²SCAN": [[0.0, 0.1], [3.0, 7.4], [6.0, 12.3], [9.0, 16.0], [12.0, 18.4], [12.75, 18.8], [13.5, 12.6, "not fully relaxed"], [15.0, 12.7, "not fully relaxed"], [18.0, 12.8, "not fully relaxed"], [21.0, 10.4, "not fully relaxed"]], "PBEsol": [[0.0, 0.2], [3.0, 7.2], [6.0, 11.9], [9.0, 15.7], [12.0, 18.8], [13.5, 19.9], [14.25, 20.2], [15.0, 12.3, "not fully relaxed"], [18.0, 13.0, "not fully relaxed"], [21.0, 12.5, "not fully relaxed"]], "RPBE": [[0.0, 0.1], [3.0, 6.1], [6.0, 10.1], [9.0, 13.3], [12.0, 15.7], [13.5, 16.4], [14.25, 10.6, "not fully relaxed"], [15.0, 10.6, "not fully relaxed"], [18.0, 10.5, "not fully relaxed"], [21.0, 10.8, "not fully relaxed"]]}, "strength_GPa": {"r²SCAN": 18.8, "PBEsol": 20.2, "RPBE": 16.4}, "r²SCAN_at_the_highest_stress": {"mean_sideways_stress_GPa": 11.3, "shear_stress_on_the_plane_GPa": 0.0}, "r²SCAN_structures": {"most_stretched_bond": {"atoms": "Al–Ni", "length_A": {"at_0_percent": 2.64, "at_the_highest_stress": 3.47}, "its_nearer_atom_from_a_boundary_A": 0.3}, "roomiest_hole": {"at_0_percent": {"radius_to_the_nearest_nucleus_A": 1.9, "that_atom's_first_distance_from_a_boundary_A": 1}, "at_the_highest_stress": {"radius_to_the_nearest_nucleus_A": 2.2, "that_atom's_first_distance_from_a_boundary_A": 1}, "at_21_percent_not_fully_relaxed": {"radius_to_the_nearest_nucleus_A": 3.2, "that_atom's_first_distance_from_a_boundary_A": 2}}, "largest_sideways_slip_between_neighbours_A": {"at_the_highest_stress": 0.4, "at_21_percent_not_fully_relaxed": 2.7}}}, "the_boundary_with_Zr": {"strain_percent_and_stress_GPa": {"r²SCAN": [[0.0, -7.4], [3.0, -0.5], [6.0, 4.5], [9.0, 9.1], [12.0, 8.7], [15.0, 12.4], [16.5, 13.9], [17.25, 14.5], [18.0, 8.2, "not fully relaxed"], [21.0, 8.2, "not fully relaxed"], [24.0, 9.7], [27.0, 10.0], [30.0, 8.0, "not fully relaxed"]], "PBEsol": [[0.0, -6.9], [3.0, -0.1], [6.0, 4.9], [9.0, 9.5], [12.0, 8.8], [15.0, 12.4], [18.0, 14.9], [18.75, 10.2, "not fully relaxed"], [19.5, 10.1, "not fully relaxed"], [21.0, 10.3, "not fully relaxed"], [24.0, 9.9, "not fully relaxed"], [27.0, 10.1, "not fully relaxed"]], "RPBE": [[0.0, -6.1], [3.0, -0.3], [6.0, 4.1], [9.0, 8.1], [12.0, 7.5], [15.0, 10.5], [16.5, 11.7], [17.25, 12.2], [18.0, 9.6], [21.0, 7.4, "not fully relaxed"]]}, "last_stress_before_it_first_gave_way_GPa": {"r²SCAN": 9.1, "PBEsol": 9.5, "RPBE": 8.1}, "strength_GPa": {"r²SCAN": 14.5, "PBEsol": 14.9, "RPBE": 12.2}, "r²SCAN_at_the_highest_stress": {"mean_sideways_stress_GPa": 10.2, "shear_stress_on_the_plane_GPa": 0.0}, "r²SCAN_structures": {"most_stretched_bond": {"atoms": "Al–Ni", "length_A": {"at_0_percent": 2.56, "at_the_highest_stress": 4.71}, "its_nearer_atom_from_a_boundary_A": 0.8}, "roomiest_hole": {"at_0_percent": {"radius_to_the_nearest_nucleus_A": 2.0, "that_atom's_first_distance_from_a_boundary_A": 1}, "at_the_highest_stress": {"radius_to_the_nearest_nucleus_A": 2.9, "that_atom's_first_distance_from_a_boundary_A": 1}, "at_30_percent_not_fully_relaxed": {"radius_to_the_nearest_nucleus_A": 3.6, "that_atom's_first_distance_from_a_boundary_A": 1}}, "largest_sideways_slip_between_neighbours_A": {"at_the_highest_stress": 2.2, "at_30_percent_not_fully_relaxed": 2.5}}}, "result": {"strength_GPa": {"r²SCAN": 14.5, "PBEsol": 14.9, "RPBE": 12.2}, "change_from_the_clean_boundary_percent": {"r²SCAN": -22.8, "PBEsol": -25.9, "RPBE": -25.3}, "agreement": "The methods span 18% of the highest strength. In r²SCAN, PBEsol and RPBE it's weaker than the clean boundary. In r²SCAN, PBEsol and RPBE a boundary rearranged before its highest stress, so that comparison is less sure."}, "structure": {"about": "The bicrystal at its highest stress, relaxed in r²SCAN, in Cartesian Å. Its boundaries began near 0.5 and 0.0 of its height.", "cell": [[5.724, 0.0, 0.0], [2.862, 6.4, 0.0], [0.0, 0.0, 33.805]], "atoms": ["Al 6.45 5.23 0.35", "Ni 7.97 4.79 2.26", "Al 6.44 0.33 3.02", "Ni 2.21 2.22 3.65", "Al 6.44 4.15 4.22", "Ni 2.18 -0.28 5.00", "Al 6.44 1.68 5.67", "Ni 7.86 3.64 6.34", "Al 0.71 -0.81 7.04", "Ni 2.14 1.15 7.77", "Al 6.44 3.10 8.42", "Ni 7.87 5.05 9.11", "Al 6.44 0.59 9.82", "Ni 2.15 2.54 10.46", "Al 6.44 4.50 11.16", "Ni 2.15 0.02 11.88", "Al 6.47 2.00 12.51", "Ni 7.87 3.94 13.21", "Al 0.72 -0.50 14.00", "Ni 2.14 1.46 14.78", "Al 6.39 3.36 15.31", "Al 2.14 1.18 17.25", "Ni 0.62 1.61 19.17", "Al 2.14 6.07 19.93", "Ni 6.37 4.18 20.55", "Al 2.15 2.25 21.13", "Ni 6.41 6.68 21.90", "Al 2.14 4.72 22.57", "Ni 0.73 2.76 23.24", "Al 7.87 7.21 23.95", "Ni 6.45 5.25 24.67", "Al 2.14 3.30 25.32", "Ni 0.71 1.35 26.01", "Al 2.15 5.81 26.72", "Ni 6.44 3.86 27.36", "Al 2.14 1.90 28.06", "Ni 6.44 6.38 28.79", "Al 2.11 4.40 29.42", "Ni 0.72 2.46 30.11", "Al 7.87 6.90 30.90", "Ni 6.44 4.94 31.68", "Al 2.19 3.04 32.21", "Al 3.58 2.80 1.34", "Ni 4.92 4.78 2.25", "Al 3.58 0.28 2.89", "Ni 4.94 2.22 3.65", "Al 3.58 4.20 4.33", "Ni 4.98 -0.28 4.98", "Al 3.58 1.69 5.71", "Ni 5.02 3.64 6.36", "Al 3.58 -0.80 7.06", "Ni 5.02 1.15 7.76", "Al 3.58 3.10 8.41", "Ni 5.01 5.04 9.10", "Al 3.58 0.59 9.81", "Ni 5.01 2.55 10.46", "Al 3.57 4.50 11.16", "Ni 5.00 0.05 11.92", "Al 3.54 2.00 12.51", "Ni 5.01 3.97 13.19", "Al 3.57 -0.50 14.00", "Ni 5.01 1.49 14.39", "Al 3.62 3.36 15.31", "Ni 5.00 5.31 15.99", "Al 5.00 3.60 18.24", "Ni 3.67 1.62 19.16", "Al 5.01 6.12 19.79", "Ni 3.64 4.18 20.55", "Al 5.00 2.20 21.23", "Ni 3.60 6.68 21.89", "Al 5.01 4.71 22.61", "Ni 3.56 2.76 23.26", "Al 5.01 7.20 23.96", "Ni 3.57 5.25 24.66", "Al 5.01 3.30 25.31", "Ni 3.58 1.36 26.00", "Al 5.01 5.81 26.71", "Ni 3.58 3.85 27.37", "Al 5.02 1.90 28.06", "Ni 3.58 6.35 28.82", "Al 5.04 4.40 29.42", "Ni 3.58 2.43 30.09", "Al 5.02 6.90 30.90", "Ni 3.58 4.91 31.29", "Al 4.97 3.04 32.21", "Ni 3.58 1.09 32.89", "Zr 7.86 6.87 16.75", "Zr 0.73 -0.47 33.65"]}, "notes_on_the_results": {"doubts": ["In r²SCAN, PBEsol and RPBE, the boundary with Zr gave way in part before its highest stress, so that is a rearranged structure's, and may depend much on the steps and the shaking."]}, "run_times": ["r²SCAN stresses of the perfect crystal, for its lattice, in VASP (2 atoms): 147 s on 16 vCPUs (AMD EPYC).", "PBEsol stresses of the perfect crystal, for its lattice, in VASP (2 atoms): 54 s on 16 vCPUs (AMD EPYC).", "RPBE stresses of the perfect crystal, for its lattice, in VASP (2 atoms): 96 s on 16 vCPUs (AMD EPYC).", "r²SCAN relaxation in VASP, 23 runs (88 atoms): 1,608 to 20,512 s each on 32 vCPUs (AMD EPYC, Intel Xeon).", "r²SCAN single point from other starting moments in VASP, 2 runs (88 atoms): 2,017 to 2,202 s each on 32 vCPUs (AMD EPYC, Intel Xeon).", "PBEsol relaxation in VASP, 22 runs (88 atoms): 1,180 to 10,511 s each on 32 vCPUs (AMD EPYC, Intel Xeon).", "RPBE relaxation in VASP, 20 runs (88 atoms): 1,329 to 9,995 s each on 32 vCPUs (AMD EPYC, Intel Xeon)."]}